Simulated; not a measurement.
{"formula": "Ge2SiSe4", "space_group": "P2_1/c", "property": "phonon spectrum", "method": {"name": "harmonic phonons by finite displacements in r²SCAN+rVV10", "program": "The DFT code for the forces and phonopy 4.13 for the interpolation, with our own scripts for the force constants and sums", "known_error": "In our tests of r²SCAN on insulators without moments, the highest optical frequency at Γ, without any longitudinal shift, was typically 1.3% from the measured one (91 crystals) and the entropy at 298 K 1.2% (62), with nine in ten within about 6 and 4%, but one soft polar mode was 30% too low."}, "notes": ["The force constants are from frozen waves at 8 distinct wavevectors, on a superlattice that is at least 14 Å across.", "The LO–TO splitting is from Born charges and ε∞ found by perturbation theory with r²SCAN.", "The optical frequencies at Γ are without the shift of the longitudinal modes.", "The sums over the modes are given whether or not the crystal survives to each temperature, and leave out anharmonicity and thermal expansion.", "An instability between the calculated wavevectors could be missed, as could a weak one to a uniform strain.", "The Debye temperature is that of a Debye spectrum with the same mean frequency, and can lie far from the usual one, which rests on the sound waves.", "The dispersion's lines are in the reciprocal axes of the conventional cell, and run from Γ up to the wave that doubles the primitive cell. A point with * is interpolated, which is least sure for the lowest branches, and can make a real mode imaginary. At ζ = 0 the longitudinal modes have their shift for that direction.", "Wavevectors q are in the reciprocal axes of the conventional cell.", "The remaining notes are on the crystal's structure and ground state.", "The gap in r²SCAN+rVV10 is typically 20 to 30% too narrow, by our tests."], "structure": {"cell": {"a": 7.988, "b": 7.311, "c": 12.986, "beta": 107.87}, "sites": [["Ge", "4e", 0.0508, 0.093, 0.352], ["Ge", "4e", 0.4347, 0.6051, 0.1228], ["Si", "4e", 0.3034, 0.7507, 0.8537], ["Se", "4e", 0.1194, 0.7099, 0.9573], ["Se", "4e", 0.237, 0.5181, 0.7322], ["Se", "4e", 0.2553, 0.4756, 0.2669], ["Se", "4e", 0.4093, 0.2198, 0.5456]], "relaxed_in": "r²SCAN+rVV10", "starting_structure": "a guess, made by putting other elements into another crystal's structure, and relaxing or resizing it with learned potentials"}, "values": {"has_imaginary_modes": false, "highest_frequency_cm-1": 449, "optical_frequencies_at_gamma_cm-1": [37, 43, 44, 48, 53, 54, 56, 56, 58, 59, 64, 64, 66, 69, 70, 71, 74, 75, 77, 77, 82, 85, 86, 86, 87, 94, 97, 99, 99, 102, 106, 108, 109, 115, 121, 122, 123, 124, 127, 128, 131, 140, 141, 142, 144, 147, 149, 151, 151, 161, 162, 171, 175, 180, 180, 183, 190, 192, 195, 198, 198, 199, 204, 205, 208, 224, 224, 226, 227, 403, 406, 407, 409, 425, 425, 426, 430, 432, 432, 437, 444], "highest_longitudinal_frequency_at_gamma_cm-1": 449, "frequencies_at_zone_boundary_cm-1": {"q = (0, 1/2, 1/2)": [23, 23, 31, 31, 43, 43, 53, 53, 56, 56, 61, 61, 61, 61, 64, 64, 69, 69, 71, 71, 76, 76, 78, 78, 87, 87, 92, 92, 99, 99, 101, 101, 107, 107, 109, 109, 114, 114, 118, 118, 129, 129, 131, 131, 140, 140, 141, 141, 149, 149, 151, 151, 166, 166, 169, 169, 178, 178, 185, 185, 195, 195, 195, 195, 202, 202, 212, 212, 224, 224, 225, 225, 406, 406, 408, 408, 423, 423, 425, 425, 436, 436, 447, 447], "q = (0, 0, 1/2)": [23, 23, 28, 28, 37, 37, 44, 44, 52, 52, 58, 58, 64, 64, 65, 65, 70, 70, 74, 74, 78, 78, 81, 81, 86, 86, 91, 91, 96, 96, 101, 101, 108, 108, 109, 109, 119, 119, 123, 123, 128, 128, 130, 130, 141, 141, 143, 143, 148, 148, 151, 151, 162, 162, 174, 174, 182, 182, 189, 189, 193, 193, 198, 198, 204, 204, 206, 206, 224, 224, 226, 226, 404, 404, 409, 409, 425, 425, 429, 429, 432, 432, 444, 444], "q = (1/2, 0, 0)": [27, 33, 36, 38, 40, 44, 48, 50, 53, 55, 58, 62, 63, 64, 65, 65, 67, 68, 71, 72, 75, 76, 78, 82, 82, 88, 91, 91, 98, 98, 102, 102, 106, 106, 109, 116, 118, 122, 123, 123, 124, 128, 130, 133, 140, 143, 144, 145, 147, 147, 148, 151, 166, 167, 176, 177, 178, 178, 180, 189, 193, 195, 196, 197, 200, 203, 206, 206, 224, 225, 225, 227, 403, 405, 406, 415, 421, 424, 428, 432, 434, 436, 437, 437], "q = (1/2, 0, 1/2)": [30, 30, 39, 39, 41, 41, 49, 49, 55, 55, 57, 57, 61, 61, 65, 65, 69, 69, 71, 71, 77, 77, 80, 80, 89, 89, 92, 92, 95, 95, 103, 103, 107, 107, 109, 109, 120, 120, 124, 124, 127, 127, 131, 131, 140, 140, 145, 145, 147, 147, 150, 150, 166, 166, 176, 176, 179, 179, 186, 186, 194, 194, 196, 196, 202, 202, 205, 205, 224, 224, 226, 226, 403, 403, 412, 412, 422, 422, 430, 430, 436, 436, 437, 437], "q = (0, 1/2, 0)": [31, 31, 38, 38, 38, 38, 45, 45, 54, 54, 57, 57, 60, 60, 64, 64, 70, 70, 72, 72, 81, 81, 82, 82, 86, 86, 88, 88, 96, 96, 99, 99, 109, 109, 111, 111, 112, 112, 123, 123, 126, 126, 133, 133, 139, 139, 141, 141, 148, 148, 153, 153, 166, 166, 169, 169, 178, 178, 185, 185, 193, 193, 198, 198, 202, 202, 213, 213, 224, 224, 225, 225, 405, 405, 408, 408, 423, 423, 425, 425, 437, 437, 446, 446], "q = (1/2, 1/2, 1/2)": [35, 35, 44, 44, 47, 47, 51, 51, 53, 53, 59, 59, 59, 59, 66, 66, 66, 66, 71, 71, 81, 81, 83, 83, 88, 88, 91, 91, 99, 99, 99, 99, 107, 107, 109, 109, 116, 116, 121, 121, 131, 131, 132, 132, 136, 136, 146, 146, 147, 147, 149, 149, 168, 168, 171, 171, 177, 177, 179, 179, 196, 196, 198, 198, 201, 201, 210, 210, 223, 223, 226, 226, 405, 405, 409, 409, 422, 422, 424, 424, 438, 438, 440, 440], "q = (1/2, 1/2, 0)": [39, 39, 42, 42, 42, 42, 52, 52, 53, 53, 58, 58, 59, 59, 65, 65, 70, 70, 76, 76, 77, 77, 84, 84, 85, 85, 91, 91, 95, 95, 100, 100, 108, 108, 112, 112, 115, 115, 121, 121, 131, 131, 131, 131, 140, 140, 141, 141, 148, 148, 149, 149, 168, 168, 171, 171, 177, 177, 180, 180, 195, 195, 198, 198, 200, 200, 210, 210, 223, 223, 226, 226, 404, 404, 409, 409, 422, 422, 424, 424, 437, 437, 440, 440]}, "dispersion_cm-1": {"(ζ, 0, 0)": {"ζ = 0": [0, 0, 0, 37, 43, 44, 48, 53, 54, 56, 56, 59, 60, 64, 64, 66, 69, 70, 71, 75, 75, 77, 78, 81, 85, 86, 87, 94, 97, 99, 99, 102, 106, 108, 109, 115, 121, 122, 123, 123, 125, 128, 130, 131, 140, 141, 142, 146, 147, 149, 151, 151, 161, 162, 175, 179, 180, 183, 190, 192, 195, 195, 198, 198, 202, 204, 206, 208, 224, 224, 226, 227, 403, 406, 407, 411, 425, 426, 430, 431, 432, 432, 438, 444], "ζ = 1/4*": [18, 21, 29, 38, 40, 46, 48, 51, 52, 56, 56, 57, 60, 61, 64, 66, 70, 70, 72, 73, 75, 75, 79, 81, 83, 87, 90, 91, 98, 99, 100, 102, 105, 106, 109, 119, 119, 123, 123, 123, 125, 128, 130, 132, 140, 141, 144, 145, 146, 148, 148, 152, 163, 164, 174, 178, 179, 181, 187, 191, 194, 195, 197, 197, 202, 204, 205, 207, 224, 224, 226, 226, 404, 404, 409, 412, 423, 425, 428, 432, 433, 433, 438, 441], "ζ = 1/2": [27, 33, 36, 38, 40, 44, 48, 50, 53, 55, 58, 62, 63, 64, 65, 65, 67, 68, 71, 72, 75, 76, 78, 82, 82, 88, 91, 91, 98, 98, 102, 102, 106, 106, 109, 116, 118, 122, 123, 123, 124, 128, 130, 133, 140, 143, 144, 145, 147, 147, 148, 151, 166, 167, 176, 177, 178, 178, 180, 189, 193, 195, 196, 197, 200, 203, 206, 206, 224, 225, 225, 227, 403, 405, 406, 415, 421, 424, 428, 432, 434, 436, 437, 437]}, "(0, ζ, 0)": {"ζ = 0": [0, 0, 0, 37, 44, 44, 48, 53, 54, 56, 56, 58, 59, 64, 64, 66, 69, 70, 71, 75, 75, 77, 77, 81, 85, 86, 86, 88, 94, 97, 99, 99, 102, 106, 108, 109, 115, 121, 122, 124, 125, 127, 128, 131, 140, 141, 142, 144, 147, 149, 151, 152, 161, 166, 171, 175, 180, 180, 183, 190, 192, 195, 198, 198, 199, 204, 205, 215, 224, 224, 226, 228, 403, 406, 407, 409, 425, 425, 426, 430, 432, 437, 444, 449], "ζ = 1/4*": [17, 20, 24, 40, 42, 42, 46, 51, 52, 57, 57, 57, 58, 62, 65, 66, 70, 70, 73, 73, 75, 79, 79, 84, 86, 86, 88, 88, 94, 96, 98, 101, 104, 107, 109, 110, 115, 119, 122, 122, 125, 127, 130, 132, 139, 141, 141, 142, 148, 149, 152, 152, 163, 167, 169, 173, 179, 180, 183, 188, 191, 195, 196, 199, 200, 201, 210, 215, 224, 224, 226, 227, 404, 407, 407, 408, 424, 424, 425, 428, 434, 437, 445, 448], "ζ = 1/2": [31, 31, 38, 38, 38, 38, 45, 45, 54, 54, 57, 57, 60, 60, 64, 64, 70, 70, 72, 72, 81, 81, 82, 82, 86, 86, 88, 88, 96, 96, 99, 99, 109, 109, 111, 111, 112, 112, 123, 123, 126, 126, 133, 133, 139, 139, 141, 141, 148, 148, 153, 153, 166, 166, 169, 169, 178, 178, 185, 185, 193, 193, 198, 198, 202, 202, 213, 213, 224, 224, 225, 225, 405, 405, 408, 408, 423, 423, 425, 425, 437, 437, 446, 446]}, "(0, 0, ζ)": {"ζ = 0": [0, 0, 0, 37, 43, 44, 48, 53, 54, 56, 56, 58, 59, 64, 64, 66, 69, 71, 72, 75, 75, 77, 79, 81, 85, 86, 87, 93, 94, 99, 99, 101, 106, 108, 109, 115, 120, 121, 123, 124, 125, 128, 128, 131, 140, 141, 142, 144, 147, 149, 151, 151, 161, 162, 172, 175, 180, 183, 190, 190, 192, 195, 198, 198, 203, 204, 205, 208, 224, 225, 226, 227, 403, 406, 407, 410, 425, 426, 429, 430, 432, 432, 444, 445], "ζ = 1/4*": [12, 15, 18, 34, 38, 44, 47, 49, 53, 53, 55, 59, 63, 64, 64, 66, 69, 71, 72, 76, 77, 78, 80, 82, 85, 86, 87, 93, 94, 97, 102, 102, 104, 108, 109, 115, 117, 121, 123, 123, 127, 128, 129, 131, 140, 141, 142, 144, 147, 149, 149, 152, 161, 162, 173, 175, 181, 183, 189, 190, 193, 194, 198, 198, 204, 204, 206, 207, 224, 225, 226, 227, 403, 405, 408, 410, 425, 425, 429, 429, 432, 432, 444, 445], "ζ = 1/2": [23, 23, 28, 28, 37, 37, 44, 44, 52, 52, 58, 58, 64, 64, 65, 65, 70, 70, 74, 74, 78, 78, 81, 81, 86, 86, 91, 91, 96, 96, 101, 101, 108, 108, 109, 109, 119, 119, 123, 123, 128, 128, 130, 130, 141, 141, 143, 143, 148, 148, 151, 151, 162, 162, 174, 174, 182, 182, 189, 189, 193, 193, 198, 198, 204, 204, 206, 206, 224, 224, 226, 226, 404, 404, 409, 409, 425, 425, 429, 429, 432, 432, 444, 444]}}, "density_of_states": {"bin_width_cm-1": 25, "percent_of_modes": [1, 8, 15, 12, 12, 13, 5, 10, 7, 2, 0, 0, 0, 0, 0, 0, 7, 7]}, "mean_frequency_cm-1": 163, "mean_frequency_by_element_cm-1": {"Ge": 118, "Si": 366, "Se": 135}, "debye_temperature_of_the_mean_frequency_K": 313, "widest_gap_cm-1": 175, "branch_groups": [{"branches": 52, "range_cm-1": [0, 153], "kinetic_energy_percent": {"Se": 65, "Ge": 31}}, {"branches": 16, "range_cm-1": [161, 215], "kinetic_energy_percent": {"Se": 51, "Ge": 48}}, {"branches": 4, "range_cm-1": [223, 228], "kinetic_energy_percent": {"Se": 95}}, {"branches": 12, "range_cm-1": [403, 449], "kinetic_energy_percent": {"Si": 82, "Se": 17}}], "zero_point_energy_meV_per_atom": 30.4, "vibrational_free_energy_meV_per_atom": {"50 K": 29, "100 K": 24, "200 K": 0, "298 K": -34, "600 K": -182, "1000 K": -436}, "vibrational_entropy_J_per_K_mol_atoms": {"50 K": 6.2, "100 K": 15.5, "200 K": 28.9, "298 K": 37.9, "600 K": 54.6, "1000 K": 67.2}, "isochoric_heat_capacity_J_per_K_mol_atoms": {"50 K": 9.8, "100 K": 16.7, "200 K": 21.6, "298 K": 23.2, "600 K": 24.5, "1000 K": 24.8}, "isochoric_specific_heat_at_298_K_J_per_g_K": 0.332, "mean_on_site_force_constant_N_per_m": {"Ge": 77, "Si": 247, "Se": 117}, "rms_displacement_along_one_axis_at_298_K_Å": {"Ge": 0.142, "Si": 0.115, "Se": 0.128}, "rms_displacement_along_one_axis_at_0_K_Å": {"Ge": 0.052, "Si": 0.05, "Se": 0.048}, "rms_displacement_by_axis_at_298_K_Å": {"Ge": {"a": 0.144, "b": 0.137, "c": 0.147}, "Si": {"a": 0.116, "b": 0.117, "c": 0.112}, "Se": {"a": 0.127, "b": 0.132, "c": 0.126}}}, "ground_state": {"method": "r²SCAN+rVV10", "program": "dft", "energy_above_hull_meV_per_atom": 36, "magnetic_order": "none"}, "notes_on_the_results": {"notes": ["The zone's boundary is listed only where a wave doubles the cell. The softest mode there has 62% of its kinetic energy on Se and 35% on Ge."]}, "run_times": {"this_property": ["r²SCAN+rVV10 single point, 192 runs: from 27 s (28 atoms, 64 k-points) to 3.6 min (56 atoms, 32 k-points) on 16 vCPUs, summing to 5.0 h.", "r²SCAN DFPT permittivity and Born charges with their ground state (28 atoms, 24 k-points, further k-points of its own for the field's response): 2.0 min on 16 vCPUs (AMD EPYC).", "phonopy, phonon spectrum and thermal properties from given force constants (28 atoms): 5 s on 4 vCPUs (AMD EPYC).", "phonopy, phonon density of states from given force constants (28 atoms): 2 s on 4 vCPUs (AMD EPYC).", "phonopy, phonon dispersion from given force constants (28 atoms): 1 s on 4 vCPUs (AMD EPYC).", "Together these used 81 vCPU-hours."]}}